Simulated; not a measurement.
{"subject": "Diffusion of the Al interstitial along the Σ3 (111)[1-10] symmetric tilt boundary of NiAl (CsCl type)", "series": ["Interstitials diffusing along the Σ3 (111)[1-10] symmetric tilt boundary of NiAl (CsCl type), in which the moving element changes", "Diffusion of the Al interstitial along grain boundaries of NiAl (CsCl type), in which the boundary changes"], "method": "Plane-wave PAW r²SCAN, at a cutoff of 480 eV, with no spin–orbit coupling, zero-point energy, tunnelling or entropy. The periodic cell has 128 sites and one defect, 8.1 Å from its images. Its size is fixed, as are the atoms at its second boundary, 13.6 Å away. The perfect crystal's cell has 128 sites, and meshes that are about as dense. A learned potential proposed the defect's forms and the hops between them, some of several atoms at once, within about 4.5 Å of the boundary. An optimiser of ours then relaxed on r²SCAN's forces the forms that might be lowest, and the forms and saddles of the lowest routes, aiming at 0.03 eV/Å, on 6 k-points and with a Gaussian smearing of 0.25 eV. Those runs had no spin. Each relaxed hop was traced from end to end, in steps that move no atom by more than about 1 Å, so a short one may have no points but its ends and its top. No frequencies were calculated. Each energy is a single point on 35 k-points, with a search for lower electronic states, extrapolated from a smearing of 0.15 eV. There the program solves a few k-points and interpolates to the rest, and the search's trials take a coarser mesh. The other methods are such single points on r²SCAN's deciding structures, on 35 k-points, scaled to their own volume of NiAl: PBEsol (360 eV, lengths × 0.9993) and RPBE (360 eV, lengths × 1.0186). Lengths, charges and moments are r²SCAN's. A route is a chain of hops that carries the defect on without end, at least partly along the named direction, and its migration barrier is its highest point over that defect's lowest form. Forms with Al on the other element's site, beside an extra atom of that, were sought too, and a barrier counts from one if it's lowest. Hops to them weren't sought systematically, though any that turned up count, and that atom wasn't followed away. The clean boundary has the crystal's composition, and a strongly bound defect may mean that a real one doesn't. Each migration barrier counts from the lowest state in its own cell, so where the boundary binds the mover it can have a higher one than the crystal and still carry more.", "known_errors": "In random cases without a gap, a second search, twice as hard and on another potential, changed the easiest direction's value by 0.03 eV on average (2% of the mean value), and by over 0.1 eV in 4 of 32, and the other direction's by 0.02 eV on average (1% of the mean value), and by over 0.1 eV in 3 of 32. In tests, mostly of metals' grain boundaries, a new search in a cell of about twice the area changed the easiest direction's value by 0.15 eV on average (8% of the mean value), and by over 0.1 eV in 7 of 12, and the other direction's by 0.13 eV on average (6% of the mean value), and by over 0.1 eV in 3 of 11. One ordered boundary or interface at 0 K isn't a real one, which is more disordered and has many routes.", "lab_check": "Too few measurements could be compared to pass or fail our migration barriers in conducting compounds. The mean error of r²SCAN was 1.56 eV for 3 loosely measured activation energies of guests in films of TiN (205% of their size, with all of ours too high). Such measurements disagree widely, and a film may have open gaps between its grains.", "clean_boundary": {"method": "r²SCAN", "crystal": "CsCl type", "sigma": 3, "disorientation_deg": 60.0, "energy_J_m2": 0.834, "excess_volume_A": 0.34, "roomiest_hole_radius_A": 1.94, "roomiest_hole_radius_in_the_bulk_A": 1.6, "repeat_in_coincidence_cells": 1, "found_by": "A search of 665 trials on interatomic potentials, ranked by the learned PET-MAD, varied the grains' slide, the boundary's number of atoms and its repeat, at the crystal's composition. r²SCAN relaxed the lowest candidates, and this is the lowest of those that ended soundly, or the simplest that ties with it."}, "doubts": ["Some of these results are doubtful; see the notes after them."], "in_the_perfect_crystal": [{"defect": "the Al interstitial", "searched": {"PET-MAD": {"starts": 152, "forms": 9, "paths": 242}, "r²SCAN": {"forms": 5, "paths": 5, "further_tops_looked_at": 36}}, "forms": [{"form": "A", "antisites": ["Al on Ni"], "atoms_between_sites": ["Ni", "Ni"], "Al_atom_farthest_off_a_site": {"neighbours_A": {"Ni": [2.25, 2.65, 2.68, 2.83, 2.87, 2.87], "Al": [2.57, 2.57, 2.58, 2.58, 2.66, 2.66, 2.79, 2.79]}, "next_atom_beyond_those_A": 3.77, "Voronoi_volume_A3": 12.4, "from_the_nearest_Al_site_A": 2.39, "Bader_charge_e": 0.84}, "host_atoms_well_off_their_sites": 3, "over_the_lowest_form_eV": {"r²SCAN": 0.0}}, {"form": "B", "atoms_between_sites": ["Al", "Al"], "Al_atom_farthest_off_a_site": {"neighbours_A": {"Ni": [2.16, 2.16, 2.53, 2.53, 2.53, 2.53], "Al": [2.24, 2.44, 2.44]}, "next_atom_beyond_those_A": 2.87, "Voronoi_volume_A3": 10.5, "from_the_nearest_Al_site_A": 1.12}, "host_atoms_well_off_their_sites": 2, "over_the_lowest_form_eV": {"r²SCAN": 0.22}}, {"form": "C", "antisites": ["Al on Ni"], "atoms_between_sites": ["Ni", "Ni"], "Al_atom_farthest_off_a_site": {"neighbours_A": {"Al": [2.56, 2.56, 2.63, 2.63, 2.63, 2.63, 2.7, 2.7], "Ni": [2.67, 2.67, 2.68, 2.94, 2.95, 2.95, 2.96]}, "next_atom_beyond_those_A": 4.06, "Voronoi_volume_A3": 13.0, "from_the_nearest_Al_site_A": 2.32}, "host_atoms_well_off_their_sites": 3, "over_the_lowest_form_eV": {"r²SCAN": 0.35}}, {"form": "D", "antisites": ["Al on Ni"], "atoms_between_sites": ["Ni", "Ni"], "Al_atom_farthest_off_a_site": {"neighbours_A": {"Al": [2.61, 2.61, 2.61, 2.61, 2.61, 2.61, 2.61, 2.61], "Ni": [2.76, 2.77, 2.79, 2.8, 2.84, 2.84]}, "next_atom_beyond_those_A": 4.05, "Voronoi_volume_A3": 12.8, "from_the_nearest_Al_site_A": 2.45, "Bader_charge_e": 0.05}, "host_atoms_well_off_their_sites": 3, "over_the_lowest_form_eV": {"r²SCAN": 0.42}}, {"form": "E", "antisites": ["Al on Ni"], "atoms_between_sites": ["Ni", "Ni"], "Al_atom_farthest_off_a_site": {"neighbours_A": {"Al": [2.6, 2.6, 2.6, 2.6, 2.61, 2.61, 2.61, 2.61], "Ni": [2.65, 2.65, 2.81, 2.81, 2.83, 2.84]}, "next_atom_beyond_those_A": 4.06, "Voronoi_volume_A3": 12.6, "from_the_nearest_Al_site_A": 2.48, "Bader_charge_e": 0.61}, "host_atoms_well_off_their_sites": 3, "over_the_lowest_form_eV": {"r²SCAN": 0.46}}], "main_hops": [{"hop": 1, "between_forms": ["B", "B"], "atoms_that_move_A": [["Al", 1.69], ["Al", 0.98], ["Al", 0.98]], "Al_at_the_top": {"neighbours_A": {"Ni": [2.07, 2.3, 2.37, 2.56], "Al": [2.27, 2.38, 2.58, 2.69]}, "next_atom_beyond_those_A": 2.73, "Voronoi_volume_A3": 10.9}, "top_over_its_two_ends_eV": {"r²SCAN": [0.15, 0.15]}, "top_over_the_lowest_form_eV": {"r²SCAN": 0.37}}], "lowest_route_in_any_direction": {"hops_in_a_repeat": 2, "repeat_A": 5.73, "highest_hop": 1, "migration_barrier_eV": {"r²SCAN": 0.37, "PBEsol": 0.33, "RPBE": 0.29}}}], "at_the_boundary": [{"defect": "the Al interstitial", "searched": {"PET-MAD": {"starts": 168, "forms": 8, "paths": 56}, "r²SCAN": {"forms": 7, "paths": 1}}, "forms": [{"form": "A", "antisites": ["Al on Ni"], "atoms_between_sites": ["Ni"], "Al_atom_farthest_off_a_site": {"height_A": 1.07, "neighbours_A": {"Ni": [2.3, 2.43, 2.69, 2.69, 2.71], "Al": [2.58, 2.62, 2.62, 2.65, 2.74, 2.74, 2.82]}, "next_atom_beyond_those_A": 3.72, "Voronoi_volume_A3": 13.0, "from_the_nearest_Al_site_A": 2.38}, "host_atoms_well_off_their_sites": 2, "over_the_lowest_form_eV": {"r²SCAN": 0.0}}, {"form": "B", "atoms_between_sites": ["Al"], "Al_atom_farthest_off_a_site": {"height_A": 0.0, "neighbours_A": {"Al": [2.39, 2.39, 2.56, 2.56, 2.56], "Ni": [2.51, 2.51, 2.51, 2.51, 2.51, 2.51]}, "next_atom_beyond_those_A": 3.56, "Voronoi_volume_A3": 11.4, "from_the_nearest_Al_site_A": 1.76}, "host_atoms_well_off_their_sites": 1, "over_the_lowest_form_eV": {"r²SCAN": 0.35}}, {"form": "C", "antisites": ["Al on Ni"], "atoms_between_sites": ["Ni"], "Al_atom_farthest_off_a_site": {"height_A": 2.49, "neighbours_A": {"Al": [2.54, 2.56, 2.56, 2.59, 2.67, 2.69, 2.69, 2.71], "Ni": [2.55, 2.61, 2.61, 2.88, 2.88]}, "next_atom_beyond_those_A": 3.21, "Voronoi_volume_A3": 12.7, "from_the_nearest_Al_site_A": 2.41}, "host_atoms_well_off_their_sites": 2, "over_the_lowest_form_eV": {"r²SCAN": 0.57}}, {"form": "D", "antisites": ["Al on Ni"], "atoms_between_sites": ["Ni", "Ni"], "Al_atom_farthest_off_a_site": {"height_A": 1.06, "neighbours_A": {"Ni": [2.34, 2.44, 2.45, 2.59, 2.7, 2.93], "Al": [2.6, 2.64, 2.69, 2.71, 2.72, 2.81, 2.87]}, "next_atom_beyond_those_A": 3.69, "Voronoi_volume_A3": 12.7, "from_the_nearest_Al_site_A": 2.4}, "host_atoms_well_off_their_sites": 3, "over_the_lowest_form_eV": {"r²SCAN": 1.31}}, {"form": "E", "antisites": ["Al on Ni", "Al on Ni"], "atoms_between_sites": ["Ni", "Ni", "Ni"], "Al_atom_farthest_off_a_site": {"height_A": 1.09, "neighbours_A": {"Ni": [2.35, 2.46, 2.52, 2.62, 2.62, 2.71], "Al": [2.61, 2.74, 2.78, 2.8, 2.85, 2.99]}, "next_atom_beyond_those_A": 3.23, "Voronoi_volume_A3": 13.8, "from_the_nearest_Al_site_A": 2.09, "Bader_charge_e": 1.66}, "host_atoms_well_off_their_sites": 5, "over_the_lowest_form_eV": {"r²SCAN": 1.88}}, {"form": "F", "atoms_between_sites": ["Al", "Al", "Al", "Al", "Al", "Ni", "Ni", "Ni"], "Al_atom_farthest_off_a_site": {"height_A": 3.47, "neighbours_A": {"Ni": [2.25, 2.37, 2.39, 2.4, 2.52, 2.8], "Al": [2.52, 2.59, 2.6, 2.73, 2.83, 2.87]}, "next_atom_beyond_those_A": 3.33, "Voronoi_volume_A3": 11.7, "from_the_nearest_Al_site_A": 1.4}, "host_atoms_well_off_their_sites": 6, "over_the_lowest_form_eV": {"r²SCAN": 2.44}}, {"form": "G", "atoms_between_sites": ["Al", "Al"], "Al_atom_farthest_off_a_site": {"height_A": 3.97, "neighbours_A": {"Ni": [2.14, 2.17, 2.53, 2.53, 2.65, 2.67], "Al": [2.23, 2.43, 2.43]}, "next_atom_beyond_those_A": 2.78, "Voronoi_volume_A3": 10.7, "from_the_nearest_Al_site_A": 1.33}, "host_atoms_well_off_their_sites": 2, "over_the_lowest_form_eV": {"r²SCAN": 4.45}}], "main_hops": [{"hop": 1, "between_forms": ["B", "B"], "atoms_that_move_A": [["Al", 2.24], ["Al", 2.22]], "Al_at_the_top": {"height_A": 0.0, "neighbours_A": {"Ni": [2.3, 2.3, 2.48, 2.48, 2.7, 2.7], "Al": [2.42, 2.46, 2.46]}, "next_atom_beyond_those_A": 2.88, "Voronoi_volume_A3": 12.5}, "top_over_its_two_ends_eV": {"r²SCAN": [1.13, 1.13]}, "top_over_the_lowest_form_eV": {"r²SCAN": 1.48}}], "lowest_route_along_[1-10]": {"hops_in_a_repeat": 1, "repeat_A": {"[1-10]": 4.05, "[11-2]": 0.0}, "highest_hop": 1, "migration_barrier_eV": {"r²SCAN": 1.48, "PBEsol": 1.42, "RPBE": 1.29}}, "lowest_route_along_[11-2]": {"hops_in_a_repeat": 1, "repeat_A": {"[1-10]": 2.02, "[11-2]": 3.51}, "highest_hop": 1, "migration_barrier_eV": {"r²SCAN": 1.48, "PBEsol": 1.42, "RPBE": 1.29}}}], "result": {"in the perfect crystal": {"migration_barrier_eV": {"r²SCAN": 0.37, "PBEsol": 0.33, "RPBE": 0.29}}, "along [1-10]": {"migration_barrier_eV": {"r²SCAN": 1.48, "PBEsol": 1.42, "RPBE": 1.29}}, "along [11-2]": {"migration_barrier_eV": {"r²SCAN": 1.48, "PBEsol": 1.42, "RPBE": 1.29}}, "segregation_energy_eV_negative_if_bound": {"r²SCAN": -4.22, "PBEsol": -4.08, "RPBE": -3.82}, "easiest_top_over_the_lowest_state_in_the_perfect_crystal_eV": {"r²SCAN": -2.74, "PBEsol": -2.66, "RPBE": -2.53}, "easiest_direction_less_the_perfect_crystal_eV": {"r²SCAN": 1.11, "PBEsol": 1.09, "RPBE": 1.0}, "agreement": "The methods agree on the sign. In r²SCAN, PBEsol and RPBE the migration barrier is higher along the boundary. They span 0.11 eV, or 10% of the largest.", "with_the_segregation_energy_counted": {"about": "That difference plus the segregation energy is the change in the activation energy of the flux that this defect carries, while it's dilute and in equilibrium with the perfect crystal. A strongly bound one soon fills its sites, and then gains less. Another defect may carry more.", "easiest_direction_less_the_perfect_crystal_eV": {"r²SCAN": -3.11, "PBEsol": -2.99, "RPBE": -2.82}, "agreement": "The methods agree on the sign. In r²SCAN, PBEsol and RPBE that flux has a lower activation energy along the boundary. They span 0.29 eV, or 9% of the largest."}, "log10_rates": {"about": "The common logarithm of (kT/h) exp(−E/kT), per second, with that migration barrier as E. The prefactor is assumed, and entropies and correlation are left out, so it may be off by a few powers of ten. It's for a defect that is already there.", "at_100_C": {"easiest direction": {"r²SCAN": -7.1, "PBEsol": -6.3, "RPBE": -4.5, "spread": 2.6}, "perfect crystal": {"r²SCAN": 7.9, "PBEsol": 8.4, "RPBE": 9.0, "spread": 1.1}}, "at_400_C": {"easiest direction": {"r²SCAN": 2.1, "PBEsol": 2.5, "RPBE": 3.5, "spread": 1.4}, "perfect crystal": {"r²SCAN": 10.4, "PBEsol": 10.7, "RPBE": 11.0, "spread": 0.6}}}}, "structures": {"of": "the Al interstitial, at the boundary, relaxed in r²SCAN", "cell_A": [[8.0999, 0.0, 0.0], [4.05, 7.0148, 0.0], [0.0, 0.0, 27.1272]], "boundary_at_z_A": 13.56, "symbols": "Ni Ni Ni Ni Ni Ni Ni Ni Al Al Al Al Al Al Al Al Al Al Al Al Ni Ni Ni Ni Ni Ni Ni Ni Ni Ni Ni Ni Ni Ni Ni Ni Ni Ni Ni Ni Ni Ni Ni Ni Ni Ni Ni Ni Ni Ni Ni Ni Ni Ni Ni Ni Ni Ni Ni Ni Ni Ni Ni Ni Ni Ni Ni Ni Ni Ni Ni Ni Ni Ni Ni Ni Al Al Al Al Al Al Al Al Al Al Al Al Al Al Al Al Al Al Al Al Al Al Al Al Al Al Al Al Al Al Al Al Al Al Al Al Al Al Al Al Al Al Al Al Al Al Al Al Al Al Al Al Al", "lowest_form_A": [[5.06, 2.92, 1.18], [5.06, 2.92, 25.95], [7.09, 6.43, 1.18], [7.09, 6.43, 25.95], [9.11, 2.92, 1.18], [9.11, 2.92, 25.95], [11.14, 6.43, 1.18], [11.14, 6.43, 25.95], [1.01, 0.58, 0.0], [3.04, 1.75, 1.76], [3.04, 1.75, 25.37], [3.04, 4.09, 0.0], [5.06, 5.26, 1.76], [5.06, 5.26, 25.37], [5.06, 0.58, 0.0], [7.09, 1.75, 1.76], [7.09, 1.75, 25.37], [7.09, 4.09, 0.0], [9.11, 5.26, 1.76], [9.11, 5.26, 25.37], [1.01, 0.58, 2.57], [3.04, 1.75, 4.26], [5.07, 2.9, 5.94], [1.02, 0.57, 7.52], [3.05, 1.74, 9.22], [5.07, 2.88, 10.82], [1.03, -1.68, 13.53], [1.02, 0.56, 14.79], [5.07, 2.9, 16.22], [3.05, 1.77, 17.9], [1.02, 0.6, 19.6], [5.07, 2.92, 21.19], [3.04, 1.76, 22.86], [1.01, 0.59, 24.56], [3.04, 4.09, 2.57], [5.07, 5.26, 4.23], [7.1, 6.43, 5.94], [3.03, 4.09, 7.54], [5.07, 5.23, 9.01], [7.08, 6.52, 11.03], [3.09, 4.15, 12.36], [3.1, 4.15, 14.79], [7.13, 6.49, 16.23], [5.07, 5.28, 18.08], [3.04, 4.11, 19.59], [7.1, 6.45, 21.2], [5.07, 5.27, 22.89], [3.04, 4.09, 24.56], [5.06, 0.58, 2.56], [7.09, 1.75, 4.26], [9.12, 2.92, 5.96], [5.07, 0.56, 7.54], [7.08, 1.74, 9.21], [9.12, 2.86, 11.11], [5.07, 0.6, 12.39], [5.07, 0.62, 14.8], [9.12, 2.92, 16.14], [7.08, 1.77, 17.9], [5.07, 0.6, 19.61], [9.12, 2.93, 21.17], [7.09, 1.76, 22.86], [5.06, 0.59, 24.57], [7.09, 4.09, 2.57], [9.12, 5.26, 4.26], [11.13, 6.43, 5.94], [7.1, 4.09, 7.54], [9.12, 5.27, 9.14], [11.16, 6.52, 11.03], [7.05, 4.15, 12.36], [7.04, 4.15, 14.79], [11.11, 6.49, 16.24], [9.12, 5.29, 17.95], [7.09, 4.11, 19.59], [11.13, 6.45, 21.2], [9.12, 5.27, 22.87], [7.09, 4.09, 24.56], [5.07, 2.92, 3.5], [1.02, 0.58, 5.07], [3.04, 1.75, 6.74], [5.07, 2.9, 8.37], [1.02, 0.58, 9.92], [5.07, 2.9, 13.58], [3.04, 1.79, 15.35], [1.02, 0.62, 17.17], [5.07, 2.93, 18.74], [3.04, 1.77, 20.39], [1.02, 0.6, 22.05], [5.06, 2.93, 23.62], [7.09, 6.43, 3.5], [3.04, 4.09, 5.08], [5.07, 5.25, 6.65], [7.1, 6.43, 8.41], [3.0, 4.1, 9.98], [5.07, 5.16, 11.31], [7.29, 6.4, 13.65], [5.07, 5.28, 15.75], [3.03, 4.11, 17.15], [7.1, 6.46, 18.74], [5.07, 5.28, 20.45], [3.04, 4.1, 22.05], [7.09, 6.44, 23.62], [9.11, 2.92, 3.51], [5.07, 0.58, 5.07], [7.09, 1.75, 6.74], [9.12, 2.91, 8.43], [5.07, 0.55, 10.0], [7.0, 1.84, 11.71], [9.12, 3.1, 13.62], [7.11, 1.79, 15.35], [5.07, 0.6, 17.16], [9.12, 2.94, 18.72], [7.09, 1.77, 20.39], [5.07, 0.6, 22.06], [9.11, 2.93, 23.62], [11.14, 6.43, 3.5], [7.09, 4.09, 5.08], [9.12, 5.25, 6.71], [11.14, 6.43, 8.41], [7.14, 4.1, 9.98], [9.12, 5.27, 11.68], [10.96, 6.4, 13.65], [9.12, 5.27, 15.47], [7.11, 4.11, 17.15], [11.14, 6.46, 18.74], [9.12, 5.27, 20.4], [7.09, 4.1, 22.05], [11.14, 6.44, 23.62], [3.14, 1.84, 11.71], [1.02, 0.52, 12.49]], "top_of_the_easiest_route_A": [[5.06, 2.92, 1.18], [5.06, 2.92, 25.95], [7.09, 6.43, 1.18], [7.09, 6.43, 25.95], [9.11, 2.92, 1.18], [9.11, 2.92, 25.95], [11.14, 6.43, 1.18], [11.14, 6.43, 25.95], [1.01, 0.58, 0.0], [3.04, 1.75, 1.76], [3.04, 1.75, 25.37], [3.04, 4.09, 0.0], [5.06, 5.26, 1.76], [5.06, 5.26, 25.37], [5.06, 0.58, 0.0], [7.09, 1.75, 1.76], [7.09, 1.75, 25.37], [7.09, 4.09, 0.0], [9.11, 5.26, 1.76], [9.11, 5.26, 25.37], [1.01, 0.58, 2.57], [3.04, 1.76, 4.23], [5.07, 2.94, 5.92], [1.02, 0.59, 7.51], [3.02, 1.74, 9.04], [5.07, 2.99, 11.2], [1.02, 0.65, 12.36], [1.02, 0.65, 14.77], [5.07, 2.99, 15.92], [3.02, 1.74, 18.09], [1.02, 0.59, 19.62], [5.07, 2.94, 21.2], [3.04, 1.76, 22.89], [1.01, 0.58, 24.56], [3.04, 4.09, 2.56], [5.07, 5.26, 4.26], [7.09, 6.42, 5.95], [3.05, 4.08, 7.53], [5.07, 5.25, 9.24], [7.09, 6.41, 10.91], [2.95, 4.18, 12.32], [2.95, 4.18, 14.81], [7.09, 6.41, 16.22], [5.07, 5.25, 17.89], [3.05, 4.08, 19.6], [7.09, 6.42, 21.18], [5.07, 5.26, 22.87], [3.04, 4.09, 24.57], [5.06, 0.58, 2.57], [7.09, 1.76, 4.23], [9.12, 2.94, 5.92], [5.07, 0.59, 7.54], [7.12, 1.74, 9.04], [9.12, 3.03, 10.87], [5.07, 0.7, 12.34], [5.07, 0.7, 14.78], [9.12, 3.03, 16.25], [7.12, 1.74, 18.09], [5.07, 0.59, 19.59], [9.12, 2.94, 21.21], [7.09, 1.76, 22.89], [5.06, 0.58, 24.56], [7.09, 4.09, 2.56], [9.12, 5.26, 4.26], [11.15, 6.42, 5.95], [7.08, 4.08, 7.53], [9.12, 5.27, 9.24], [11.15, 6.41, 10.9], [7.2, 4.18, 12.32], [7.2, 4.18, 14.81], [11.15, 6.41, 16.22], [9.12, 5.27, 17.88], [7.08, 4.08, 19.6], [11.15, 6.42, 21.18], [9.12, 5.26, 22.86], [7.09, 4.09, 24.57], [5.07, 2.93, 3.5], [1.02, 0.59, 5.06], [3.05, 1.76, 6.66], [5.07, 2.93, 8.42], [1.02, 0.57, 9.95], [2.96, 1.73, 11.39], [6.28, 2.48, 13.56], [2.96, 1.73, 15.73], [1.02, 0.57, 17.18], [5.07, 2.93, 18.7], [3.04, 1.76, 20.46], [1.02, 0.59, 22.06], [5.06, 2.93, 23.62], [7.09, 6.43, 3.51], [3.04, 4.1, 5.07], [5.07, 5.26, 6.74], [7.09, 6.41, 8.39], [3.08, 4.08, 9.97], [5.07, 5.3, 11.83], [7.11, 6.52, 13.56], [5.07, 5.3, 15.3], [3.08, 4.08, 17.15], [7.09, 6.41, 18.73], [5.07, 5.26, 20.38], [3.04, 4.1, 22.06], [7.09, 6.43, 23.62], [9.12, 2.93, 3.5], [5.07, 0.58, 5.08], [7.09, 1.76, 6.67], [9.12, 2.95, 8.37], [5.07, 0.63, 9.97], [7.18, 1.73, 11.39], [9.12, 2.97, 13.56], [7.18, 1.73, 15.73], [5.07, 0.63, 17.15], [9.12, 2.95, 18.75], [7.09, 1.76, 20.46], [5.07, 0.58, 22.05], [9.12, 2.93, 23.63], [11.14, 6.43, 3.51], [7.09, 4.1, 5.07], [9.12, 5.27, 6.74], [11.14, 6.41, 8.39], [7.06, 4.08, 9.98], [9.12, 5.38, 11.75], [11.13, 6.52, 13.56], [9.12, 5.38, 15.37], [7.06, 4.08, 17.15], [11.14, 6.41, 18.73], [9.12, 5.27, 20.38], [7.09, 4.1, 22.06], [11.14, 6.43, 23.62], [3.86, 2.48, 13.56]]}, "notes_on_the_results": {"doubts": ["For the Al interstitial, at the boundary: its lowest form has an atom on another element's site, and might come apart.", "For the Al interstitial, in the perfect crystal: its lowest form has an atom on another element's site, and might come apart."]}, "run_times": ["search for forms and paths on the learned potential PET-MAD (129 atoms): 1,813 s on 16 vCPUs (AMD EPYC).", "r²SCAN relaxations of forms, paths and saddles in the DFT code, 26 runs (129 atoms): 84 to 2,054 s each on 8 vCPUs (AMD EPYC, Intel Xeon).", "search for forms and paths on the learned potential PET-MAD, 13 runs (129 atoms): 3 to 4,792 s each on 8 vCPUs (AMD EPYC, Intel Xeon).", "r²SCAN single point, with a search for lower electronic states, in the DFT code, 15 runs (128 to 129 atoms): 28 to 71 s each on one H200.", "r²SCAN single point, with a search for lower electronic states, in the DFT code (129 atoms): 41 s on one H100.", "PBEsol stresses of the perfect crystal, for its lattice, in the DFT code (2 atoms): 5 s on 16 vCPUs (AMD EPYC).", "PBEsol single point, with a search for lower electronic states, in the DFT code (129 atoms): 22 s on one H100.", "PBEsol single point, with a search for lower electronic states, in the DFT code, 5 runs (128 to 129 atoms): 16 to 25 s each on one H200.", "RPBE stresses of the perfect crystal, for its lattice, in the DFT code (2 atoms): 7 s on 16 vCPUs (AMD EPYC).", "RPBE single point, with a search for lower electronic states, in the DFT code, 2 runs (128 to 129 atoms): 18 to 19 s each on one H100.", "RPBE single point, with a search for lower electronic states, in the DFT code, 4 runs (128 to 129 atoms): 18 to 21 s each on one H200."]}